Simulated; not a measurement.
{"title": "Diffusion of S through C49 TiSi₂, as an interstitial", "series": ["Light impurities in C49 TiSi₂, between the sites", "S in silicides, between the sites"], "method": "Plane-wave PAW DFT in VASP 6.6.1, in a neutral periodic cell of the ideal crystal, of fixed size, with no spin–orbit coupling. The supercells have no spin, though PBEsol tested the guest's main structures for a moment. The learned potentials PET-OMat-S 1.0 and PET-MAD-S 1.6 proposed structures and shaped the optimiser's steps, and give none of the values. r²SCAN relaxed them with quicker settings: a coarse 2×2×2 k-mesh, a smearing of 0.2 eV, a cutoff of 400 eV, and softer PAW datasets, some with fewer semicore shells. Those also gave the guest's force constants, by central differences with the host held still. Its final energies are single points at 500 eV, with the recommended or harder datasets, on a 5×5×5 mesh in the coarse mesh's density (Harris's energy), extrapolated from a smearing of 0.1 eV to none. For those each structure was given any symmetry that it had within 0.1 Å, and stretched to those datasets' lattice, which was relaxed at 800 eV. r²SCAN+rVV10, PBEsol and RPBE gave single points at those structures on the coarse mesh, stretched to each one's own lattice (for r²SCAN+rVV10 only to first order, by the pressure), and take r²SCAN's correction for the mesh and its force constants. Each relaxed its own gases and elements.", "search": "Between them the potentials found 35 forms and tried 183 paths. r²SCAN's runs on those that could matter numbered 78 for single points, 6 for relaxations and 12 for searches for saddles. Each new saddle that converged was followed down to its ends. Twenty random cases were searched again, harder and from another seed but with the same potentials. They gave no path that was over 0.02 eV (1%) lower. The guest may push out a host atom that stays near, but the crystal has no other defect. In a real film, grain boundaries are often much faster than the lattice.", "definitions": "A migration barrier is the highest saddle of the lowest path found on which the guest can travel without end in those directions, over its lowest form. Directions are on the conventional cell's three axes. The diffusivity is a lone interstitial's, from harmonic transition-state theory for each hop found, summed over the crystal's network of them. It counts only the guest's own vibrations, and leaves out the host's, tunnelling, recrossing, expansion, melting and changes of phase. The theory fails where a barrier is under a few kT, and an error of 0.1 eV is 0.75 decades at 400 °C. The activation energy and D₀ are those of the tangent to ln D against 1/kT. The permeability is the interstitials' steady flux times a film's thickness, with 1 bar of each named gas on one side and no guest on the other. It assumes a dilute solution, surfaces in equilibrium with the gases, and that no compound of the guest forms, so under a reactive gas it's only a coefficient, to be scaled down to the guest's real activity. A relaxation volume is the defect's swelling of the crystal at a fixed shape: the rise in the cell's pressure times its volume, over the bulk modulus for an even scaling of the perfect crystal. A free crystal's can differ much where the crystal is anisotropic or its atoms shift under pressure, and a small one even in sign. The strain energy is roughly what the even swelling would release, and hasn't been taken off.", "known_errors": "We found no sound measurement for this sort of guest and host, so these values are unchecked. In tests, a still finer mesh moved barriers by up to 0.04 eV (3%) in eight cases, harder datasets at 600 eV by up to 0.01 eV (1%) in six, and a self-consistent density by as much in five. The fine mesh's own correction can be 0.2 eV (about 10%), so the path that the coarse one chose may not be quite the lowest. The cell's size wasn't tested. Relaxation volumes come from the coarse mesh, and were up to 12% off for five interstitials, and probably about 20% for copper's vacancy, though one doubtful test gave 50%. A hop that seemed to lie well under the highest had only one single point, which can miss its top.", "doubts": ["Some of these results are doubtful; see the notes after them."], "host": {"name": "C49 TiSi₂", "structure": "ZrSi₂ type (C49)", "space_group": "Cmcm (63)", "r²SCAN lattice constants, Å": [3.53, 13.537, 3.567], "r²SCAN bulk modulus, under a uniform stretch with no relaxation, GPa": 145, "supercell": "120 sites, about 13 Å or more from their images", "formation energy, eV per atom": {"r²SCAN": -0.54, "r²SCAN+rVV10": -0.57, "PBEsol": -0.67, "RPBE": -0.52}, "r²SCAN mean Bader charges, e": {"Ti": 1.23, "Si": -0.61}}, "traps": "In r²SCAN, the Si vacancy binds this guest by 4.71 eV. In r²SCAN, the Ti vacancy binds this guest by 3.07 eV. With vacancies in equilibrium, r²SCAN has at most about 10^-30 of the guests as interstitials at 400 °C. So a measured diffusivity would be that much lower, unless the guest moves faster with vacancies, which wasn't calculated. Such traps lower the effective diffusivity, but not the steady permeation by interstitials.", "values": {"migration barrier within the (0 1 0) plane, eV": {"static": {"r²SCAN": 0.84, "r²SCAN+rVV10": 0.86, "PBEsol": 0.96, "RPBE": 0.78}, "with zero-point energies": {"r²SCAN": 0.81, "r²SCAN+rVV10": 0.83, "PBEsol": 0.93, "RPBE": 0.75}}, "migration barrier in all three dimensions, eV": {"note": "In PBEsol this barrier is an estimate, as the highest hop there has no final energy. That hop keeps its height, with the quicker settings, relative to the nearest saddle in energy that has one.", "static": {"r²SCAN": 1.36, "r²SCAN+rVV10": 1.38, "PBEsol": 1.4, "RPBE": 1.25}, "with zero-point energies": {"r²SCAN": 1.33, "r²SCAN+rVV10": 1.35, "PBEsol": 1.37, "RPBE": 1.22}}, "agreement": "r²SCAN, r²SCAN+rVV10, PBEsol and RPBE put the lowest static barrier from 0.78 to 0.96 eV, a spread of 21% of r²SCAN's value.", "diffusivity in the fastest direction": {"direction, in r²SCAN at 400 °C": "along [0 0 1]", "log₁₀ D, with D in m²/s": {"100 °C": {"r²SCAN": -17.6, "r²SCAN+rVV10": -17.9, "PBEsol": -19.1, "RPBE": -16.7}, "400 °C": {"r²SCAN": -12.6, "r²SCAN+rVV10": -12.8, "PBEsol": -13.4, "RPBE": -12.1}, "800 °C": {"r²SCAN": -10.3, "r²SCAN+rVV10": -10.4, "PBEsol": -10.8, "RPBE": -10.0}}, "activation energy at 400 °C, eV": {"r²SCAN": 0.83, "r²SCAN+rVV10": 0.85, "PBEsol": 0.93, "RPBE": 0.76}, "log₁₀ D₀ at 400 °C, with D₀ in m²/s": {"r²SCAN": -6.5, "r²SCAN+rVV10": -6.5, "PBEsol": -6.4, "RPBE": -6.5}}, "diffusivity in the slowest direction": {"direction, in r²SCAN at 400 °C": "along [0 1 0]", "log₁₀ D, with D in m²/s": {"100 °C": {"r²SCAN": -23.8, "r²SCAN+rVV10": -24.1, "PBEsol": -25.2, "RPBE": -22.7}, "400 °C": {"r²SCAN": -16.1, "r²SCAN+rVV10": -16.2, "PBEsol": -16.9, "RPBE": -15.6}, "800 °C": {"r²SCAN": -12.5, "r²SCAN+rVV10": -12.7, "PBEsol": -13.1, "RPBE": -12.2}}, "activation energy at 400 °C, eV": {"r²SCAN": 1.27, "r²SCAN+rVV10": 1.29, "PBEsol": 1.37, "RPBE": 1.19}, "log₁₀ D₀ at 400 °C, with D₀ in m²/s": {"r²SCAN": -6.6, "r²SCAN+rVV10": -6.6, "PBEsol": -6.6, "RPBE": -6.7}}, "log₁₀ of the permeability in the fastest direction, in atoms m⁻¹ s⁻¹": {"under S₂": {"100 °C": {"r²SCAN": -52.4, "r²SCAN+rVV10": -50.9, "PBEsol": -46.8, "RPBE": -49.9}, "400 °C": {"r²SCAN": -21.3, "r²SCAN+rVV10": -20.5, "PBEsol": -18.2, "RPBE": -19.9}, "800 °C": {"r²SCAN": -6.8, "r²SCAN+rVV10": -6.3, "PBEsol": -4.9, "RPBE": -5.9}}, "under H₂S and H₂": {"100 °C": {"r²SCAN": -60.3, "r²SCAN+rVV10": -58.8, "PBEsol": -56.8, "RPBE": -57.2}, "400 °C": {"r²SCAN": -24.6, "r²SCAN+rVV10": -23.8, "PBEsol": -22.7, "RPBE": -22.9}, "800 °C": {"r²SCAN": -8.0, "r²SCAN+rVV10": -7.4, "PBEsol": -6.7, "RPBE": -6.9}}}}, "the lowest form, in r²SCAN": {"form": "The guest lies 1.37 Å from the nearest site, which is one of Si.", "guest's nearest atoms' distances, Å": {"Si": [2.02, 2.26, 2.26], "Ti": [2.2, 2.26]}, "guest's Bader charge, e": -1.82, "guest's Bader volume, Å³": 16.9, "quanta of the guest's vibrations, meV": [31, 52, 66], "relaxation volume, Å³": 25.1, "strain energy of the fixed cell, eV": 0.17, "atoms around the guest (x y z from it, Å)": "Si 0.00 1.97 0.47; Ti 0.00 -0.79 -2.06; Si -1.80 -1.36 0.10; Si 1.80 -1.36 0.10; Ti 0.00 -0.68 2.15; Si -1.80 1.41 -1.74; Si 1.80 1.41 -1.74; Si -1.83 1.42 2.00; Si 1.83 1.42 2.00; Ti 0.00 -3.44 0.10"}, "the highest saddle for travel within the (0 1 0) plane, in r²SCAN": {"on a hop in which": "the guest moves 2.57 Å and an atom of Si moves 1.73 Å", "form": "The guest lies 1.32 Å from the nearest site, which is one of Si. Site with no atom of its own within 0.7 Å: Si (1.3 Å from the guest). An atom of Si (2.1 Å from the guest) lies off the sites, or shares one.", "guest's nearest atoms' distances, Å": {"Si": [2.06, 2.11, 2.25], "Ti": [2.21]}, "guest's Bader charge, e": -1.74, "guest's Bader volume, Å³": 17.2, "quanta of the guest's vibrations across the path, meV": [33, 59], "relaxation volume, Å³": 27.3, "strain energy of the fixed cell, eV": 0.2, "atoms around the guest (x y z from it, Å)": "Si -1.34 1.36 -0.78; Si 1.10 1.09 1.43; Ti 1.32 -1.46 -1.00; Si -0.67 -1.85 1.10; Ti -2.51 -1.08 -0.71; Si 1.11 0.82 -2.55; Si -2.56 0.90 1.18; Si 2.84 0.81 -0.73; Si -0.73 0.88 2.91; Si -0.70 -1.75 -2.53; Ti -0.76 2.98 1.14; Ti 1.11 -1.14 2.93; Si -0.68 -3.33 -0.75; Si 2.83 -1.75 1.04"}, "the highest saddle for travel in all three dimensions, in r²SCAN": {"on a hop in which": "the guest moves 1.95 Å, an atom of Si moves 1.65 Å and an atom of Si moves 1.65 Å", "form": "The guest lies 1.3 Å from the nearest site, which is one of Si. Sites with no atom of their own within 0.7 Å: Si (1.3 Å from the guest), Si (1.5 Å from the guest). An atom of Si (2.0 Å from the guest) lies off the sites, or shares one. An atom of Si (2.1 Å from the guest) lies off the sites, or shares one.", "guest's nearest atoms' distances, Å": {"Si": [2.04, 2.07, 2.39, 2.65, 2.65], "Ti": [2.37, 2.54]}, "guest's Bader charge, e": -1.82, "guest's Bader volume, Å³": 17.2, "quanta of the guest's vibrations across the path, meV": [36, 55], "relaxation volume, Å³": 26.2, "strain energy of the fixed cell, eV": 0.18, "atoms around the guest (x y z from it, Å)": "Si -1.26 -0.91 -1.33; Si 1.89 -0.25 0.80; Ti 1.34 1.60 -1.13; Si -0.56 2.20 0.75; Ti -0.57 -2.38 0.68; Si -2.49 -0.43 0.78; Si -0.58 -0.40 2.56; Ti -2.40 1.49 -1.12; Si 1.18 -0.47 -2.88; Ti 1.28 1.57 2.56; Si 3.07 -0.46 -1.21; Si 1.21 -3.03 -1.11"}, "path": {"about": "These hops can be repeated without end, with any steps between forms that differ by under 0.35 Å, which are taken to have no barrier and aren't listed. Energies here are r²SCAN's with the quicker settings, which can be 0.1 eV or more off, over form A, which is the lowest. A form with no energy wasn't fully relaxed in DFT, and its shape may be a learned potential's.", "forms": {"A": {"energy, eV": 0.0, "form": "The guest lies 1.37 Å from the nearest site, which is one of Si.", "guest's nearest atoms' distances, Å": {"Si": [2.02, 2.26, 2.26], "Ti": [2.2, 2.26]}}, "B": {"energy, eV": 0.07, "form": "The guest is on a site of Si, 0.52 Å from its centre. An atom of Si (2.2 Å from the guest) lies off the sites, or shares one.", "guest's nearest atoms' distances, Å": {"Si": [2.22, 2.34, 2.34, 2.88], "Ti": [2.45, 2.58, 2.58]}}, "C": {"energy, eV": 0.21, "form": "The guest lies 1.16 Å from the nearest site, which is one of Si. Site with no atom of its own within 0.7 Å: Si (1.2 Å from the guest). An atom of Si (2.1 Å from the guest) lies off the sites, or shares one.", "guest's nearest atoms' distances, Å": {"Si": [2.05, 2.36, 2.36], "Ti": [2.22, 2.22]}}}, "hops": [{"from": "A", "to": "B", "in which": "the guest moves 2.57 Å and an atom of Si moves 1.73 Å", "top, eV": 0.8}, {"from": "B", "to": "C", "in which": "an atom of Si moves 1.67 Å and the guest moves 1.37 Å", "top, eV": 0.63}, {"from": "C", "to": "B", "in which": "an atom of Si moves 1.67 Å and the guest moves 1.37 Å", "top, eV": 0.63}, {"from": "B", "to": "A", "in which": "the guest moves 2.57 Å and an atom of Si moves 1.73 Å", "top, eV": 0.8}]}, "notes_on_the_results": {"doubts": ["A hop for a further direction lies only a little under the highest by a single point, and its saddle wasn't converged, so that barrier might be higher."]}, "run_times": ["a perfect crystal, relaxed in r²SCAN in VASP, 4 runs (2 to 6 atoms): 74 to 1,802 s each on 32 vCPUs (AMD EPYC, Intel Xeon).", "a perfect crystal, relaxed in PBEsol in VASP, 3 runs (2 to 6 atoms): 35 to 1,110 s each on 32 vCPUs (AMD EPYC).", "a perfect crystal, relaxed in RPBE in VASP, 3 runs (2 to 6 atoms): 33 to 1,062 s each on 32 vCPUs (AMD EPYC, Intel Xeon).", "a perfect crystal, relaxed in r²SCAN+rVV10 in VASP, 3 runs (2 to 6 atoms): 77 to 1,292 s each on 32 vCPUs (AMD EPYC, Intel Xeon).", "a reference gas, relaxed in r²SCAN in VASP, with its vibrations, 3 runs (2 to 3 atoms): 197 to 384 s each on 16 vCPUs (AMD EPYC).", "a reference gas, relaxed in PBEsol in VASP, with its vibrations, 3 runs (2 to 3 atoms): 159 to 232 s each on 16 vCPUs (AMD EPYC).", "a reference gas, relaxed in RPBE in VASP, with its vibrations, 3 runs (2 to 3 atoms): 90 to 222 s each on 16 vCPUs (AMD EPYC, Intel Xeon).", "a reference gas, relaxed in r²SCAN+rVV10 in VASP, with its vibrations, 3 runs (2 to 3 atoms): 550 to 1,131 s each on 16 vCPUs (AMD EPYC, Intel Xeon).", "single points in r²SCAN and r²SCAN+rVV10 in VASP, with Bader charges by critic2, and r²SCAN's levels on the fine mesh, 10 runs (120 to 121 atoms): 3,893 to 12,904 s each on 32 vCPUs (AMD EPYC, Intel Xeon).", "a PBEsol single point in VASP, on the coarse mesh, 10 runs (120 to 121 atoms): 693 to 1,378 s each on 16 vCPUs (AMD EPYC, Intel Xeon).", "a RPBE single point in VASP, on the coarse mesh, 10 runs (120 to 121 atoms): 648 to 1,184 s each on 16 vCPUs (AMD EPYC, Intel Xeon).", "a search for forms and paths with the learned potential PET-OMat-S 1.0, which only proposes structures (121 atoms): 1,074 s on 8 vCPUs (AMD EPYC).", "a search for forms and paths with the learned potential PET-MAD-S 1.6, which only proposes structures (121 atoms): 1,687 s on 8 vCPUs (AMD EPYC).", "the choice of the next runs, with any further paths from the learned potential PET-OMat-S 1.0, 10 runs: 3 to 172 s each on 4 vCPUs (AMD EPYC, Intel Xeon).", "a r²SCAN single point in VASP, to screen a proposed structure, 78 runs (121 atoms): 495 to 1,760 s each on 16 vCPUs (AMD EPYC, Intel Xeon).", "a r²SCAN relaxation in VASP, with the guest's force constants, 6 runs (121 atoms): 2,181 to 4,515 s each on 32 vCPUs (AMD EPYC).", "a r²SCAN search for a saddle in VASP, with the guest's force constants and a descent to its ends, 11 runs (121 atoms): 2,305 to 15,094 s each on 32 vCPUs (AMD EPYC, Intel Xeon).", "a r²SCAN search for a saddle in VASP, from an elastic band, with the guest's force constants and a descent to its ends (121 atoms): 17,065 s on 32 vCPUs (Intel Xeon).", "PBEsol single points in VASP, with and without spin, 2 runs (121 atoms): 1,657 to 3,078 s each on 16 vCPUs (AMD EPYC)."]}